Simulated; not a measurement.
{"formula": "Y3Pd5Si", "space_group": "Imma", "property": "Bader charges", "method": {"name": "r²SCAN, with Bader's analysis of the density", "program": "our DFT code", "known_error": "In our tests on over 100 crystals, our DFT code's and VASP's mean charges of an element differed by 0.01 e in the median, and by about 0.3 e at most, in perchlorates, where our DFT code's match a calculation with all the electrons."}, "notes": ["Sites are numbered by element in the order of the structure's list, and are given only where an element's atoms differ by 0.05 e or more.", "A Bader charge is not an oxidation state: in a salt it's usually smaller, and in an alloy it also counts how the atoms share the space.", "Our own script averages the atoms' charges, and gives any maximum of the density on a bond between two like atoms of a non-metal or metalloid to those atoms.", "Electrons between the atoms, as in an electride, count as an atom's unless the density has a maximum there."], "structure": {"cell": {"a": 7.282, "b": 12.581, "c": 7.47}, "sites": [["Y", "4e", 0, 0.25, 0.6419], ["Y", "8h", 0, 0.05, 0.2755], ["Pd", "4c", 0.25, 0.25, 0.25], ["Pd", "16j", 0.2044, 0.1069, 0.9382], ["Si", "4e", 0, 0.25, 0.0357]], "relaxed_in": "r²SCAN", "starting_structure": "a guess, made by putting other elements into another crystal's structure, and relaxing or resizing it with learned potentials"}, "values": {"mean_charges_e": {"Y": 1.74, "Pd": -1.11, "Si": 0.32}, "charges_of_unlike_sites_e": {"Pd1": -0.98, "Pd2": -1.14}, "mean_basin_volumes_Å3": {"Y": 15.1, "Pd": 22.6, "Si": 12.8}}, "ground_state": {"method": "r²SCAN", "program": "our DFT code", "energy_above_hull_meV_per_atom": 0, "magnetic_order": "none"}, "run_times": {"this_property": ["Our DFT code, r²SCAN single point with Bader charges (18 atoms, 245 k-points): 26 s on 16 vCPUs (Intel Xeon)."]}}